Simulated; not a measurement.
{"title": "Ordered monolayers of R–SH (R = 12,12,12-trifluorododecyl) on bare Cu₂O(111)", "method": "Plane-wave PAW DFT in VASP 6.6.1, at 0 K with no vibrations. rev-vdW-DF2 relaxed the structures, and r²SCAN+rVV10, optB88-vdW and BEEF-vdW are single points on those. The three vdW-DFs use VASP's recommended PAW datasets at 500 eV, and r²SCAN+rVV10 harder ones at 600 eV. The single points have real-space projectors, a dipole correction and on a metal a finer mesh of k-points than the relaxations. Smearing is Gaussian, of 0.15 eV on a metal and otherwise 0.03, and energies are extrapolated to none. At each density, rigid molecules with extended chains were packed from random starts, the learned potential PET-MAD-S with D3 relaxed and varied the best of those, and DFT relaxed the lowest few. The free molecule is the lowest of up to four conformers, with its chain extended. A second search on the potential began from the lowest arrangements of the heads and their protons that it had found with ethyl tails.", "known_errors": "This kind of calculation missed our marks against measured monolayers, each of which was compared at its measured density, or else at the one with the lowest energy per molecule. For 33 layers the change of work function was off by 0.5 to 0.6 eV (69 to 87%, by the functional), mostly too negative, which is about as poor as guessing one value. Only 8 of those were measured from a clean face, and there rev-vdW-DF2 was off by 0.4 eV (56%). The tilts of 22 were off by 23° (109%), mostly too large. The thicknesses of 13 were off by 18%, and the densities of 18 by 19%, both mostly too small. The energies are unchecked. A second, harder search of 55 random layers found a packing over 0.1 eV lower for 3 of them, by up to 0.3 eV (16%). It moved their changes of work function, which depend strongly on the packing, by about 0.14 eV (12%) on average, and by up to 1.6 eV. Finer k-points moved 16 layers' energies by at most 0.02 eV (0.3% on average). The layer is a perfect crystal with at most three molecules in its cell, on a flat face. So small a cell can space the heads unevenly, which overstates a layer's crowding. A real layer has disordered chains, domains and pinholes, and may rebuild the face, as thiolates do on Cu, Ag and Au by binding adatoms. The search started from the stated form of the head, with acidic protons free to move, so another form may be lower. No barrier to forming the layer, or to its falling apart, was calculated. The energies leave out the entropy that a gas loses on binding, and any solvent, so they don't by themselves say which density forms. ", "face": {"name": "bare Cu₂O(111)", "made": "The slab was cut from the bulk crystal, with 4 trilayers, of which the lowest 2 are held. Its back is bare and relaxed. It keeps the lattice constants of r²SCAN+rVV10, and was relaxed again in each layer's own cell.", "reference": "In some cells the clean face takes another form, which in rev-vdW-DF2 lowers its energy by 0.13 eV per nm², and changes its work function by -0.13 eV. The energies and changes of work function all count from that form, whose gain per area and vacuum level are from runs in one such cell.", "caveat": "This is the stoichiometric face, whose singly bonded Cu have sunk sideways, 1.6 Å from their sites, and move easily. A face without them may be more stable, and wasn't tried."}, "molecule": {"formula": "C₁₂H₂₃F₃S", "smiles": "SCCCCCCCCCCCC(F)(F)F", "R": "12,12,12-trifluorododecyl"}, "equation": "R–SH → RS* + H*", "notation": "* marks what is on the face, and a negative energy is downhill from the clean face and the gas. The H* is on one of the face's anions. A tilt is from the face's normal, and the thickness runs from the clean face's highest atom to each molecule's highest, both other than H, and is averaged over the cell's molecules. The change of work function is that of the vacuum level over the face, against that under the slab. It leaves out band bending.", "layers": [{"molecules_per_nm²": 3.23, "area_per_molecule_Å²": 31.0, "molecules_in_the_cell": 1, "k_points": "3×3", "energy_of_the_equation_per_molecule_eV": {"rev-vdW-DF2": -2.62, "r²SCAN+rVV10": -2.8, "optB88-vdW": -3.05, "BEEF-vdW": -2.39}, "energy_per_area_in_rev-vdW-DF2_eV_per_nm²": -8.5, "change_of_work_function_eV": {"rev-vdW-DF2": -0.42, "r²SCAN+rVV10": -0.38, "optB88-vdW": -0.41, "BEEF-vdW": -0.3}, "tilt_of_each_tail_degrees": [51], "thickness_Å": 12.2, "gauche_bonds_within_the_cell's_tails": 0, "each_molecule's_bonds_to_the_face_Å": ["S–Cu 2.17, S–Cu 2.18"], "packings_relaxed_with_the_potential": 185, "DFT's_other_packings_above_it_eV_per_molecule": [0.05, 0.15], "notes_on_the_results": {"doubts": ["One of the face's Cu has moved by 1.7 Å under the layer, and the values include that change of the face."]}}, {"molecules_per_nm²": 2.15, "area_per_molecule_Å²": 46.5, "molecules_in_the_cell": 2, "k_points": "2×2", "energy_of_the_equation_per_molecule_eV": {"rev-vdW-DF2": -2.88, "r²SCAN+rVV10": -3.18, "optB88-vdW": -3.25, "BEEF-vdW": -2.32}, "energy_per_area_in_rev-vdW-DF2_eV_per_nm²": -6.2, "change_of_work_function_eV": {"rev-vdW-DF2": -0.31, "r²SCAN+rVV10": -0.3, "optB88-vdW": -0.32, "BEEF-vdW": -0.22}, "tilt_of_each_tail_degrees": [68, 67], "thickness_Å": 8.3, "gauche_bonds_within_the_cell's_tails": 0, "each_molecule's_bonds_to_the_face_Å": ["S–Cu 2.16, S–Cu 2.36, S–Cu 2.56", "S–Cu 2.16, S–Cu 2.17"], "packings_relaxed_with_the_potential": 420, "DFT's_other_packings_above_it_eV_per_molecule": [0.28], "notes_on_the_results": {"doubts": ["Protons have made water of 1 of the face's own O in each cell, which stays in the layer.", "One of the face's O has moved by 3.1 Å under the layer, and the values include that change of the face."]}}], "between_the_densities": {"molecules_per_nm²_with_the_lowest_energy_per_molecule": {"rev-vdW-DF2": 2.15, "r²SCAN+rVV10": 2.15, "optB88-vdW": 2.15, "BEEF-vdW": 3.23}, "one_density_is_within_0.05_eV_of_the_lowest_in_every_method": false, "energy_of_each_added_molecule_eV": {"from 2.15 to 3.23 per nm²": {"rev-vdW-DF2": -2.1, "r²SCAN+rVV10": -2.0, "optB88-vdW": -2.7, "BEEF-vdW": -2.5}}, "note": "An added molecule's energy is a small difference between two layers, which magnifies their errors several times."}, "structure_of_one_layer": {"molecules_per_nm²": 3.23, "cell_Å": [[2.991, -5.181, 0.0], [2.991, 5.181, 0.0], [0.0, 0.0, 48.0]], "atoms_Å": ["O 3.50 1.74 1.00 held", "Cu 0.98 -0.50 2.22 held", "Cu 2.12 2.66 1.72 held", "Cu 1.95 -2.58 1.63 held", "Cu 3.38 0.08 1.69 held", "O 3.50 -1.71 2.11 held", "O 2.84 -4.79 3.47 held", "Cu 3.04 -1.50 3.91 held", "Cu 4.33 1.22 4.16 held", "Cu 1.33 1.23 4.21 held", "Cu 2.77 3.87 4.25 held", "O 2.84 2.11 4.84 held", "O 2.75 -1.32 5.77", "Cu 2.69 2.07 6.69", "Cu 1.24 -0.46 6.46", "Cu 4.25 -0.46 6.48", "Cu 2.74 -3.03 6.53", "O 5.75 0.41 7.19", "O 2.47 2.14 8.52", "Cu 2.68 5.63 9.08", "Cu 3.96 -2.03 8.87", "Cu 3.97 3.25 8.81", "Cu 3.34 0.98 9.81", "O 2.49 -1.06 9.60", "S 2.09 6.04 11.12", "C 2.11 4.50 12.15", "C 3.48 4.28 12.76", "C 3.53 3.13 13.77", "C 4.94 2.90 14.32", "C 5.02 1.80 15.37", "C 6.44 1.58 15.90", "C 6.53 0.49 16.97", "C 7.95 0.24 17.47", "C 8.01 -0.77 18.62", "C 9.42 -1.02 19.14", "C 9.42 -2.00 20.32", "C 10.79 -2.27 20.89", "F 10.75 -3.13 21.94", "F 11.64 -2.83 19.96", "F 11.41 -1.13 21.32", "H 1.81 3.64 11.53", "H 1.34 4.64 12.93", "H 3.82 5.22 13.25", "H 4.20 4.08 11.95", "H 2.83 3.33 14.60", "H 3.17 2.20 13.28", "H 5.62 2.66 13.47", "H 5.32 3.85 14.75", "H 4.64 0.85 14.94", "H 4.35 2.04 16.21", "H 7.11 1.32 15.06", "H 6.83 2.53 16.31", "H 5.89 0.78 17.83", "H 6.10 -0.45 16.58", "H 8.58 -0.12 16.63", "H 8.40 1.19 17.80", "H 7.57 -1.73 18.28", "H 7.37 -0.42 19.45", "H 10.07 -1.41 18.33", "H 9.87 -0.06 19.47", "H 8.80 -1.61 21.15", "H 9.00 -2.98 20.03", "H 2.44 -1.34 10.54"]}, "run_times": ["rev-vdW-DF2 relaxation of a molecule in VASP, with the learned potential PET-MAD-S choosing the steps, 2 runs (39 atoms): 361 to 436 s each on 32 vCPUs (AMD EPYC).", "single points of a molecule in VASP, in rev-vdW-DF2, optB88-vdW, BEEF-vdW (39 atoms): 687 s on 32 vCPUs (AMD EPYC).", "single points of a molecule in VASP, in r²SCAN+rVV10 (39 atoms): 349 s on 32 vCPUs (AMD EPYC).", "search over packings with the learned potential PET-MAD-S and D3, 7 runs (33 to 63 atoms): 146 to 383 s each on 16 vCPUs (AMD EPYC).", "rev-vdW-DF2 relaxation in VASP, with the learned potential PET-MAD-S choosing the steps, 7 runs (63 to 150 atoms): 565 to 14,890 s each on 32 vCPUs (AMD EPYC, Intel Xeon).", "rev-vdW-DF2 relaxation in VASP, with the learned potential PET-MAD-S choosing the steps, 2 runs (24 atoms): 1,365 to 2,277 s each on 16 vCPUs (AMD EPYC).", "single points in VASP, in rev-vdW-DF2, optB88-vdW, BEEF-vdW, 3 runs (63 to 150 atoms): 625 to 3,373 s each on 32 vCPUs (AMD EPYC, Intel Xeon).", "single points in VASP, in r²SCAN+rVV10, 4 runs (24 to 150 atoms): 212 to 3,384 s each on 32 vCPUs (AMD EPYC).", "single points in VASP, in rev-vdW-DF2, with spin, 2 runs (63 to 150 atoms): 493 to 2,371 s each on 32 vCPUs (AMD EPYC).", "single points in VASP, in rev-vdW-DF2, optB88-vdW, BEEF-vdW (24 atoms): 1,366 s on 16 vCPUs (AMD EPYC).", "search over packings with the learned potential PET-MAD-S and D3, 7 runs (90 to 150 atoms): 414 to 1,719 s each on 32 vCPUs (AMD EPYC, Intel Xeon)."]}